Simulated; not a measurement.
{"formula": "La2PtAuAl6", "space_group": "P4mm", "property": "Bader charges", "method": {"name": "r²SCAN, with Bader's analysis of the density", "program": "our DFT code", "known_error": "In our tests on over 100 crystals, our DFT code's and VASP's mean charges of an element differed by 0.01 e in the median, and by about 0.3 e at most, in perchlorates, where our DFT code's match a calculation with all the electrons."}, "notes": ["Sites are numbered by element in the order of the structure's list, and are given only where an element's atoms differ by 0.05 e or more.", "A Bader charge is not an oxidation state: in a salt it's usually smaller, and in an alloy it also counts how the atoms share the space.", "Our own script averages the atoms' charges, and gives any maximum of the density on a bond between two like atoms of a non-metal or metalloid to those atoms.", "Electrons between the atoms, as in an electride, count as an atom's unless the density has a maximum there.", "The values leave out spin–orbit coupling."], "structure": {"cell": {"a": 4.364, "c": 10.838}, "sites": [["La", "1a", 0, 0, 0], ["La", "1b", 0.5, 0.5, 0.492], ["Pt", "1a", 0, 0, 0.3524], ["Au", "1b", 0.5, 0.5, 0.8563], ["Al", "1a", 0, 0, 0.5797], ["Al", "1b", 0.5, 0.5, 0.0887], ["Al", "2c", 0.5, 0, 0.2406], ["Al", "2c", 0.5, 0, 0.7334]], "relaxed_in": "r²SCAN", "starting_structure": "a guess, made by putting other elements into another crystal's structure, and relaxing or resizing it with learned potentials"}, "values": {"mean_charges_e": {"La": 1.46, "Pt": -3.55, "Au": -3.05, "Al": 0.61}, "charges_of_unlike_sites_e": {"Al1": 0.15, "Al2": -0.27, "Al3": 1.1, "Al4": 0.79}, "mean_basin_volumes_Å3": {"La": 22.7, "Pt": 36.3, "Au": 35.6, "Al": 14.9}}, "ground_state": {"method": "r²SCAN", "program": "our DFT code", "energy_above_hull_meV_per_atom": 0, "magnetic_order": "none"}, "run_times": {"this_property": ["Our DFT code, r²SCAN single point with Bader charges (10 atoms, 432 k-points): 34 s on 4 vCPUs (AMD EPYC)."]}}